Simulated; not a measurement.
{"material": "I4/mmm Sr₄P₂O(001) on Fm-3m HgF₂(111)", "family": "junctions of semiconductors and insulators", "design": {"substrate": "HgF2", "film": "Sr4P2O", "fit": 1}, "method": "Our DFT code. r²SCAN+rVV10 with PAW at 480 eV and a dipole correction, on two stoichiometric slabs that meet at one interface, in vacuum. A metal's slab is about 12 Å thick, and another's about 18 to 22 Å, or less in the densest crystals. The learned potential PET-MAD, with D3, thins the strained film, relaxes each slab's far face, and searches the placings of a few stored endings. It moves a magnetic metal, and some other magnets, only as a whole, and those thin as a usual metal does. For up to three pairs of endings, DFT then relaxes up to 6 Å on each side of the interface, with the rest of the film rigid, and the same atoms of each slab alone. The values are those of the pair with the highest work of separation less the cost of its two cuts, which is the potential's less what the bare slabs gain in DFT. Band edges are the unstrained bulk crystals' in HSE06, plus spin–orbit shifts from r²SCAN in VASP where an element is as heavy as Cu (in a magnet, only with Se, Br, Te or I). They are lined up by the atoms' potentials in each slab's middle, and followed to the interface along any field there. Where a metal's carriers enter r²SCAN's own bands, they are read just behind the relaxed atoms. The crystals were relaxed once beforehand in VASP's r²SCAN+rVV10, and PET-MAD ranked their faces.", "check_against_measurements": {"summary": "The valence offsets were compared with published measurements on 103 pairs, whatever face was measured, and the conduction offsets on 40, many of them derived from measured gaps. They were 0.91 and 0.93 eV off (root mean square). Half of the valence offsets were within 0.38 eV, but 19 missed by over 1 eV, and the worst by 3.9 eV. Sorted afterwards, those with a face that is said to be made neutral by a partly filled plane, or with a warning of a field, did no better than predicting no change, and those with a gap of over 6 eV were about 1.2 eV off. The work and the dipole are unchecked. About a fifth of the library was added after this comparison: most of its magnets, ordered alloys and semimetals, every crystal of over 24 atoms, and those with Pr, Nd or a noble gas.", "properties": {"valence offset": {"bar": "missed, with a mean error in a change of 0.92 eV, against a bar of 0.35 and 1.76 for predicting no change", "least_change_taken_as_resolved": "0.95 eV"}, "conduction offset": {"bar": "missed, with a mean error in a change of 0.70 eV, against a bar of 0.35 and 1.42 for predicting no change", "least_change_taken_as_resolved": "0.95 eV"}}}, "known_limit": "Our DFT code often warns that a k-mesh, which is shifted off Γ, lacks the crystal's symmetry. For 107 bulk crystals with that warning, the HSE06 gaps were within 0.1 eV of VASP's. Its effect on the slabs is untested.", "no_result": "In the learned potential PET-MAD the two crystals' atoms mix at once, so the search found no abrupt interface.", "run_times": ["HSE06 band edges of a bulk crystal in our DFT code, 2 runs (3 to 7 atoms): 7 to 9 s each on 16 vCPUs (AMD EPYC).", "r²SCAN+rVV10 potentials and edges of a bulk crystal in our DFT code, 2 runs (3 to 7 atoms): 5 to 6 s each on 16 vCPUs (AMD EPYC)."]}